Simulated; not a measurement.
{"formula": "La3Al3Sn2", "space_group": "Cmcm", "property": "Bader charges", "method": {"name": "r²SCAN, with Bader's analysis of the density", "program": "our DFT code", "known_error": "In our tests on over 100 crystals, our DFT code's and VASP's mean charges of an element differed by 0.01 e in the median, and by about 0.3 e at most, in perchlorates, where our DFT code's match a calculation with all the electrons."}, "notes": ["Sites are numbered by element in the order of the structure's list, and are given only where an element's atoms differ by 0.05 e or more.", "A Bader charge is not an oxidation state: in a salt it's usually smaller, and in an alloy it also counts how the atoms share the space.", "Our own script averages the atoms' charges, and gives any maximum of the density on a bond between two like atoms of a non-metal or metalloid to those atoms.", "Electrons between the atoms, as in an electride, count as an atom's unless the density has a maximum there.", "The values leave out spin–orbit coupling."], "caution": "Some of these results are doubtful; see the notes after them.", "values": {"mean_charges_e": {"La": 1.33, "Al": null, "Sn": -1.91}, "charges_of_unlike_sites_e": {"La1": 1.26, "La2": 1.37}, "mean_basin_volumes_Å3": {"La": 26.1, "Al": 22.3, "Sn": 38.2}, "electrons_outside_the_atoms_per_formula_unit": null}, "structure": {"cell": {"a": 4.472, "b": 12.022, "c": 16.745}, "sites": [["La", "4c", 0, 0.0704, 0.25], ["La", "8f", 0, 0.3622, 0.0931], ["Al", "4c", 0, 0.8028, 0.25], ["Al", "8f", 0, 0.0611, 0.0597], ["Sn", "8f", 0, 0.3429, 0.616]], "relaxed_in": "r²SCAN", "starting_structure": "a guess, made by putting other elements into a known structure and scaling its cell"}, "ground_state": {"method": "r²SCAN", "program": "our DFT code", "energy_above_hull_meV_per_atom": 78, "magnetic_order": "none"}, "notes_on_the_results": {"notes": ["The density has maxima away from the nuclei, whose 0.59 electrons per formula unit belong to no atom.", "Some are so faint that a small change of the density could remove them. Al has +0.14 e with them and about −0.06 without, so its charge is not settled."]}, "run_times": {"this_property": ["Our DFT code, r²SCAN single point with Bader charges (16 atoms, 192 k-points): 25 s on 16 vCPUs (AMD EPYC)."]}}